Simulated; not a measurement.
{"series": "Pairs of Cd on a site of Ga with a defect on a site of P in zinc-blende GaP, at the charge -1", "what_changes": "the partner", "about": "These values are gathered from the members' own records, and the series may have further members that aren't given here. A pair of members is compared in the methods that have both. The methods disagree on it if two put it in opposite orders, each by more than any stated margin, and it's otherwise too close to tell if one is within that margin. Signs are counted likewise. A percentage is null where the mean size is within the margin. Agreement between methods doesn't show that they're right.", "quantities": [{"quantity": "the relaxation volume with the Fermi level tied to the valence band's edge, in Å³", "methods_and_checks": ["Plane-wave PAW DFT, from supercells' stresses, with each method on its own lattice. Against measurements, and as a share of their mean size, HSE06 missed the volumes of 12 dopants in Si, Ge, GaAs and diamond by 20% on average, the pressure shifts of 16 levels in Si, Ge, GaAs and InP by 19%, and the traceless dipoles of 6 defects in Si and diamond by 26%, with every clear sign right. Most of those levels' shifts are largely the band's own. No other host was checked, and so no oxide or nitride."], "members": [{"member": "N on a site of P", "HSE06": -12.8, "DD-r²SCAN": -12.3, "r²SCAN": -12.4}, {"member": "a vacancy of P", "HSE06": -12.1, "DD-r²SCAN": -12.1, "r²SCAN": -12.6}], "agreement": {"margin": 0.7, "all methods": {"on_each_member's_sign": {"agree": 2, "disagree": 0}, "on_each_pair's_order": {"agree": 0, "disagree": 0, "too_close_to_tell": 1}}, "DD-r²SCAN against HSE06": {"on_each_member's_sign": {"agree": 2, "disagree": 0}, "on_each_pair's_order": {"agree": 0, "disagree": 0, "too_close_to_tell": 1}, "mean_difference": 0.25, "mean_absolute_difference_as_percent_of_the_mean_size": 2.0, "mean_absolute_difference_in_changes_between_members_as_percent_of_their_mean_size": 71.4}, "r²SCAN against HSE06": {"on_each_member's_sign": {"agree": 2, "disagree": 0}, "on_each_pair's_order": {"agree": 0, "disagree": 0, "too_close_to_tell": 1}, "mean_difference": -0.05, "mean_absolute_difference_as_percent_of_the_mean_size": 3.6, "mean_absolute_difference_in_changes_between_members_as_percent_of_their_mean_size": 128.6}}}]}